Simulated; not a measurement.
{"film": "amorphous In–Ga–Zn oxide (In:Ga:Zn = 4:1:1)", "defect": "an added H₂ molecule", "series": "H₂ molecules in amorphous In–Ga–Zn oxide (In:Ga:Zn = 4:1:1), from site to site", "method": "Plane-wave PAW DFT in our DFT code, at the one k-point (¼, ¼, ¼) and at the film's own fixed lattice. r²SCAN found the structures, with the middle of a smooth cutoff at 330 eV in the searches and then at 540 eV. HSE06, DD-PBE0 and HISS are single points at those structures, at 510 eV. DD-PBE0 has 1/ε∞ = 0.257 of exact exchange, by the film's calculated ε∞, and HISS is a double range-separated hybrid. An even number of electrons was relaxed without spin, and then tested for a lower magnetic state in r²SCAN, but in the hybrids only at saddles with a narrow gap. \"HSE06, relaxed\" is no single point, but has each structure converged again in HSE06. At each charge DFT relaxed starting structures about the site, and for a full shell that stayed there a learned potential proposed more. The lowest form at the site was taken, which needn't be the lowest in the cell. Where hops were searched, it then settled, step by step, into any lower minimum that it reaches with its electrons kept, either over less than 0.2 eV or, if that minimum is no hop away, by a way no higher than its lowest hop. Values are for the settled form unless they say otherwise. Only intact H₂ was searched, and a split pair may lie lower. Its turning is treated as a harmonic vibration, which is crude in a wide void. A hop moves an O or H by over 1.5 Å to another site, or changes what an H is bonded to. It keeps any trapped electrons at every minimum and saddle on its way, and in r²SCAN has a barrier back of at least 0.15 eV. Its barrier is r²SCAN's highest saddle over the start, with no zero-point energy or correction for images. Where it has several, those within 0.1 eV of that one were tested too, and some lower ones, as where its prefactor is large. Its rate adds the waiting time over any of them that lengthens the wait by a quarter or more in some method. An untested one may still be the slowest. A rate is along that one way, and counts no time in any minimum but the start. A hop's end may fall further. A single hop may be undone, so these aren't the activation energies of diffusion. Climbing-image nudged elastic bands (NEBs) ran towards the likeliest neighbouring minima. A saddle was sought at each hump, and any that converged was relaxed down both sides, until saddles, or NEBs with no hump, joined the two ends, or a few rounds had run. The lowest hops found are given, with each sort of end in turn. Rates are from harmonic transition-state theory with quantum modes and no thermal expansion, times Skodje and Truhlar's tunnelling factor for a parabolic barrier. A prefactor is one saddle's rate divided by exp(−barrier/kT), so it includes the zero-point energy, which the barrier leaves out. Every method's rate has r²SCAN's prefactor, in which any other mode within 15 cm⁻¹ of zero counts as 15. The modes are the whole cell's, at the lower cutoff. Structures and charges are r²SCAN's. In, Ga and Zn count as bonded to O within 2.65, 2.35 and 2.5 Å, and to H within 2.45, 2.2 and 2.25. A bond to O is broken or made if it passes that by 0.15 Å on both sides. Coordinates are in Å from the O, the vacant site, the H or the middle of two H.", "film's_making": "The film is modelled by 7 cubic, periodic and stoichiometric cells of 174 atoms, with no surface and no hydrogen of their own. A learned potential cooled each from a melt, at 10 K/ps from 1,900 to 700 K, at no pressure. 1 more of this film's cells was dropped for beginning to crystallise. r²SCAN relaxed the cells to zero pressure, though a cube keeps a shear stress of about 1 GPa, and aged them: it put a vacancy (neutral, and +2) or a proton at each O, or a hydride beside each metal atom, relaxed, undid that and relaxed again, and kept any form that was over 0.04 eV lower with no O–O or metal–metal bond. A wider search can still find lower ones. A sputtered or ALD film isn't made so, and its structure may differ.", "known_errors": "At 34 sites r²SCAN's search was repeated with twice the effort and another seed. Of their 50 lowest barriers, 37 stayed within 0.05 eV. The rest moved by a median of 24%, and three several-fold, mostly as the defect began in another form. At the full cutoff and with opposite finite differences, 12 hops' r²SCAN prefactors moved by 0.08 of a decade (root mean square; 20%), but the harmonic approximation itself wasn't tested. Converged again in cells eight times as large, in r²SCAN at the lower cutoff, 61 barriers moved by 0.10 eV (root mean square; 12% of their mean), and most where the defect rearranges the film widely. Nine more had saddles whose filled level lay over r²SCAN's conduction edge or within 0.3 eV of it, and at least four of those ionised. Even with their electrons kept at the defect, the nine fell by 25% on average (17% in HSE06 at those structures), and two by over 75%. At the same structures, 31 r²SCAN barriers differed in VASP by 0.05 eV (root mean square; 6%). Against the RPA at the same structures, 36 barriers of defects with H were on average 12% lower in r²SCAN, and 7 to 8% in HSE06 and DD-PBE0, while HISS's scattered by 12%. For 24 of bare vacancies, the root mean square difference was 5% in HSE06 and DD-PBE0, 10% in r²SCAN and 14% in HISS.", "lab_check": "We found no measured barrier or rate that is known to be this defect's, so these values are unchecked. Models of films' anneals and transistors' drift that were built on like calculations have missed their tests against measurements.", "cell": {"atoms": "In48 Ga12 Zn12 O102", "side_Å": 13.05, "film's_density_g/cm³": 6.37}, "site": "cell 4, site 170, an O that was chosen beside its cell's widest void", "charges": [{"charge": "0", "start": {"hydrogen_is": "one H on metal and a hydroxyl", "hydrogen": [{"nearest_O_Å": 0.987, "next_O_Å": 2.39, "between_those_O_Å": 2.81, "nearest_O's_metals": "In at 2.23 Å (5 O), In at 2.24 Å (6 O), In at 2.27 Å (6 O)", "other_H_Å": 1.618, "Bader_charge_e": 0.59}, {"nearest_O_Å": 2.564, "its_metals": "In at 1.78 Å (5 O)", "other_H_Å": 1.618, "Bader_charge_e": -0.42}]}, "search": "66 relaxations at neighbouring places, 34 NEBs and 35 saddles, after pooling with another search in this cell", "hops": [{"hop": "the proton moves to another O", "saddles_on_the_way": 1, "places_move,_whichever_atoms_take_them,_by_Å": {"the hydroxyl's O": 2.65, "the proton": 1.15, "the hydride": 0.1}, "film's_change": {"furthest_move": "O by 0.32 Å", "bonds_made": "1 Zn–O"}, "saddle": {"its_unstable_mode_moves_most": "H", "hydrogen": [{"nearest_O_Å": 1.232, "next_O_Å": 1.23, "between_those_O_Å": 2.4, "nearest_O's_metals": "In at 2.18 Å (5 O), In at 2.19 Å (6 O), In at 2.21 Å (6 O)", "other_H_Å": 2.197, "Bader_charge_e": 0.61}, {"nearest_O_Å": 2.525, "its_metals": "In at 1.75 Å (5 O)", "other_H_Å": 2.197, "Bader_charge_e": -0.38}], "atoms_within_3.5_Å_of_the_moving_H_xyz": "H 0.00 0.00 0.00; O -0.41 0.25 -1.13; O -0.08 0.04 1.23; H 2.02 -0.79 -0.36; In -2.17 0.46 0.15; Zn 0.70 1.83 1.82; In 0.67 2.12 -1.66; O -2.36 -1.58 0.68; In -0.76 -1.38 -2.54; In 1.82 -0.65 2.31; O 0.60 3.05 0.38; O 0.32 -2.83 -1.35; In -1.46 -1.26 2.53; O 2.61 1.36 -1.54; O 2.87 1.03 1.44", "imaginary_wavenumber_cm⁻¹": 1063}, "end": {"hydrogen_is": "one H on metal and a hydroxyl", "hydrogen": [{"nearest_O_Å": 0.993, "next_O_Å": 1.79, "between_those_O_Å": 2.62, "nearest_O's_metals": "Zn at 2.08 Å (5 O), In at 2.28 Å (6 O), In at 2.36 Å (5 O), In at 2.48 Å (6 O)", "other_H_Å": 2.043, "Bader_charge_e": 0.62}, {"nearest_O_Å": 2.539, "its_metals": "In at 1.76 Å (5 O)", "other_H_Å": 2.043, "Bader_charge_e": -0.39}]}, "end_over_the_start_eV": {"r²SCAN": 0.22, "HSE06": 0.17, "DD-PBE0": 0.17, "HISS": 0.17, "HSE06, relaxed": 0.16}, "barrier_eV": {"r²SCAN": 0.42, "HSE06": 0.42, "DD-PBE0": 0.43, "HISS": 0.5, "HSE06, relaxed": 0.41}, "barrier's_range_across_methods": {"eV": 0.09, "percent_of_their_mean": 21}, "repeats": [{"method": "Exact exchange with RPA correlation in our DFT code, on r²SCAN's orbitals, with a screening cutoff of 200 eV and at the same k-point and structures. The program warns of so coarse a mesh, but in one InGaZnO₄ cell a 2×2×2 one moved a level and two barriers by under 0.01 eV (about 1% of a barrier).", "barrier_eV": 0.48}], "zero-point_change_eV": -0.13, "rates": {"100 °C": {"prefactor_THz": 2500.0, "log10_of_the_rate_per_second": {"r²SCAN": 9.7, "HSE06": 9.7, "DD-PBE0": 9.6, "HISS": 8.6, "HSE06, relaxed": 9.8}, "range_in_decades": 1.2, "H's_rate_over_D's": 3.8}, "250 °C": {"prefactor_THz": 790.0, "log10_of_the_rate_per_second": {"r²SCAN": 10.9, "HSE06": 10.9, "DD-PBE0": 10.8, "HISS": 10.0, "HSE06, relaxed": 10.9}, "range_in_decades": 0.9, "H's_rate_over_D's": 2.7}, "400 °C": {"prefactor_THz": 440.0, "log10_of_the_rate_per_second": {"r²SCAN": 11.5, "HSE06": 11.5, "DD-PBE0": 11.4, "HISS": 10.9, "HSE06, relaxed": 11.6}, "range_in_decades": 0.7, "H's_rate_over_D's": 2.2}}}, {"hop": "the proton moves to another O", "saddles_on_the_way": 2, "places_move,_whichever_atoms_take_them,_by_Å": {"the hydroxyl's O": 2.99, "the proton": 2.05, "the hydride": 0.54}, "film's_change": {"furthest_move": "O by 0.47 Å", "bonds_broken": "1 In–O", "bonds_made": "1 In–O, 1 Ga–O and 1 Zn–O"}, "saddle": {"its_unstable_mode_moves_most": "H", "hydrogen": [{"nearest_O_Å": 2.221, "its_metals": "In at 1.95 Å (5 O)", "other_H_Å": 0.89, "Bader_charge_e": -0.36}, {"nearest_O_Å": 1.338, "next_O_Å": 2.62, "between_those_O_Å": 3.15, "nearest_O's_metals": "Ga at 1.91 Å (5 O), In at 2.13 Å (6 O), In at 2.31 Å (6 O)", "other_H_Å": 0.89, "Bader_charge_e": 0.36}], "atoms_within_3.5_Å_of_the_moving_H_xyz": "H 0.00 0.00 0.00; H -0.30 -0.81 0.22; O 0.41 1.27 -0.13; In 2.18 0.67 1.23; O -2.60 0.34 -0.15; In -1.53 2.13 -0.31; In 0.28 -2.63 0.62; O 2.27 -1.38 0.62; In 2.27 -0.85 -1.57; O 0.72 0.97 2.73; O 0.71 -0.52 -2.92; Ga 1.37 2.38 -1.34; O 2.85 1.11 -0.93; O 1.06 -2.71 -1.50; O -1.77 -2.85 -0.01; In -2.87 -1.41 -1.26; O -1.42 1.67 -2.70", "imaginary_wavenumber_cm⁻¹": 486}, "end": {"hydrogen_is": "one H on metal and a hydroxyl", "hydrogen": [{"nearest_O_Å": 2.29, "its_metals": "In at 1.77 Å (5 O)", "other_H_Å": 1.383, "Bader_charge_e": -0.42}, {"nearest_O_Å": 0.997, "next_O_Å": 2.66, "between_those_O_Å": 3.06, "nearest_O's_metals": "Ga at 1.96 Å (5 O), In at 2.15 Å (6 O), In at 2.44 Å (6 O)", "other_H_Å": 1.383, "Bader_charge_e": 0.57}]}, "end_over_the_start_eV": {"r²SCAN": 0.35, "HSE06": 0.38, "DD-PBE0": 0.38, "HISS": 0.44}, "barrier_eV": {"r²SCAN": 0.58, "HSE06": 0.74, "DD-PBE0": 0.76, "HISS": 0.9, "HSE06, relaxed": 0.75}, "barrier's_range_across_methods": {"eV": 0.32, "percent_of_their_mean": 43}, "zero-point_change_eV": -0.15, "other_saddles_that_slow_it": [{"over_r²SCAN's_highest_eV": {"r²SCAN": -0.1, "HSE06": -0.08, "DD-PBE0": -0.08, "HISS": -0.04}, "imaginary_wavenumber_cm⁻¹": 519, "zero-point_change_eV": -0.14, "prefactor_THz": {"100 °C": 330.0, "250 °C": 130.0, "400 °C": 80.0}}], "rates": {"100 °C": {"prefactor_THz": 970.0, "log10_of_the_rate_per_second": {"r²SCAN": 7.1, "HSE06": 4.9, "DD-PBE0": 4.7, "HISS": 2.6, "HSE06, relaxed": 4.8}, "range_in_decades": 4.5, "H's_rate_over_D's": 2.7}, "250 °C": {"prefactor_THz": 360.0, "log10_of_the_rate_per_second": {"r²SCAN": 8.9, "HSE06": 7.3, "DD-PBE0": 7.1, "HISS": 5.6, "HSE06, relaxed": 7.2}, "range_in_decades": 3.3, "H's_rate_over_D's": 2.0}, "400 °C": {"prefactor_THz": 210.0, "log10_of_the_rate_per_second": {"r²SCAN": 9.8, "HSE06": 8.6, "DD-PBE0": 8.4, "HISS": 7.3, "HSE06, relaxed": 8.5}, "range_in_decades": 2.6, "H's_rate_over_D's": 1.8}}, "notes": ["At the end, relaxing in HSE06 led to another structure, with a move of 1.1 Å, so that has no value.", "Its rates, and H's over D's (in r²SCAN), count the other saddle given too, while the barrier and the prefactor beside them are those of r²SCAN's highest alone. A height over it is from single points at both saddles, as the search left them, with spin tested only at a narrow gap. Relaxed HSE06 takes HSE06's."]}, {"hop": "from one H on metal and a hydroxyl to H₂", "saddles_on_the_way": 2, "at_the_highest": "a rearrangement on the way", "H_moves_Å": [2.4, 1.36], "film's_change": {"furthest_move": "In by 1.23 Å", "move_over_0.5_Å": "2 In, 4 O and 1 Zn", "bonds_broken": "4 In–O and 1 Zn–O", "bonds_made": "5 In–O, 1 Ga–O and 1 Zn–O"}, "saddle": {"its_unstable_mode_moves_most": "In", "hydrogen": [{"nearest_O_Å": 2.363, "other_H_Å": 0.75, "Bader_charge_e": -0.05}, {"nearest_O_Å": 2.24, "other_H_Å": 0.75, "Bader_charge_e": 0.03}], "moving_O's_metals": "In at 2.11 Å (6 O), In at 2.11 Å (6 O), In at 2.16 Å (5 O)", "atoms_within_3.5_Å_of_the_moving_O_xyz": "O 0.00 0.00 0.00; In 1.32 -1.55 0.56; In 0.03 2.07 0.41; In -1.77 -1.22 -0.24; H -2.09 0.85 -1.65; O -1.04 -1.15 -2.36; O -0.39 -2.88 -0.26; H -2.46 1.18 -1.10; O -2.05 -1.05 1.96; O 1.94 1.95 1.37; In 0.34 1.03 -2.91; O 0.55 2.62 -1.65; O 1.91 -2.17 -1.52; O -1.33 2.35 1.97; O 3.11 -0.46 1.51", "imaginary_wavenumber_cm⁻¹": 86}, "end": {"hydrogen_is": "H₂", "hydrogen": [{"nearest_O_Å": 2.341, "other_H_Å": 0.75, "Bader_charge_e": -0.02}, {"nearest_O_Å": 2.292, "other_H_Å": 0.75, "Bader_charge_e": 0.0}]}, "end_over_the_start_eV": {"r²SCAN": 0.68, "HSE06": 0.82, "DD-PBE0": 0.83, "HISS": 0.86, "HSE06, relaxed": 0.82}, "barrier_eV": {"r²SCAN": 0.9, "HSE06": 1.1, "DD-PBE0": 1.11, "HISS": 1.23, "HSE06, relaxed": 1.1}, "barrier's_range_across_methods": {"eV": 0.33, "percent_of_their_mean": 30}, "zero-point_change_eV": -0.14, "rates": {"100 °C": {"prefactor_THz": 1500.0, "log10_of_the_rate_per_second": {"r²SCAN": 3.0, "HSE06": 0.3, "DD-PBE0": 0.2, "HISS": -1.4, "HSE06, relaxed": 0.4}, "range_in_decades": 4.4, "H's_rate_over_D's": 1.4}, "250 °C": {"prefactor_THz": 900.0, "log10_of_the_rate_per_second": {"r²SCAN": 6.3, "HSE06": 4.3, "DD-PBE0": 4.3, "HISS": 3.1, "HSE06, relaxed": 4.4}, "range_in_decades": 3.2, "H's_rate_over_D's": 1.1}, "400 °C": {"prefactor_THz": 740.0, "log10_of_the_rate_per_second": {"r²SCAN": 8.1, "HSE06": 6.6, "DD-PBE0": 6.6, "HISS": 5.7, "HSE06, relaxed": 6.7}, "range_in_decades": 2.4, "H's_rate_over_D's": 1.0}}}]}], "note_on_the_runs": "A run of rough relaxations has up to four, with the time of all and the steps of the longest.", "run_times": ["rough r²SCAN relaxations of a search, in our DFT code, 18 runs (176 atoms): 87 to 817 s each on 8 vCPUs (AMD EPYC, Intel Xeon).", "rough r²SCAN bands, with their saddles and descents, in our DFT code, 34 runs (176 atoms): 149 to 2,394 s each on 8 vCPUs (AMD EPYC).", "a rough r²SCAN saddle and its descents, in our DFT code (176 atoms): 1,062 s on 4 vCPUs (Intel Xeon).", "r²SCAN saddle search and single point, in our DFT code, 3 runs (176 atoms): 330 to 478 s each on 8 vCPUs (AMD EPYC, AMD EPYC 9755).", "single points in HSE06, DD-PBE0, HISS, with the search for lower states, in our DFT code (176 atoms): 43 s on one H100.", "HSE06 saddle search and single point, in our DFT code (176 atoms): 36 s on one H100.", "r²SCAN relaxation and single point, in our DFT code, 3 runs (176 atoms): 234 to 309 s each on 8 vCPUs (AMD EPYC).", "single points in HSE06, DD-PBE0, HISS, with the search for lower states, in our DFT code, 5 runs (176 atoms): 39 to 43 s each on one H200.", "HSE06 relaxation and single point, in our DFT code, 3 runs (176 atoms): 23 to 28 s each on one H200.", "the whole cell's rough r²SCAN force constants, by finite differences, in our DFT code, 3 runs (176 atoms): 210 to 243 s each on one H200.", "the whole cell's rough r²SCAN force constants, by finite differences, in our DFT code, 2 runs (176 atoms): 229 to 252 s each on one H100.", "HSE06 saddle search and single point, in our DFT code, 2 runs (176 atoms): 31 to 36 s each on one H200.", "single point with r²SCAN, then the RPA, in our DFT code (176 atoms): 102 s on one H200.", "single point with r²SCAN, then the RPA, in our DFT code (176 atoms): 102 s on one H100.", "single points in r²SCAN, HSE06, DD-PBE0, HISS, with the search for lower states, in our DFT code, 2 runs (176 atoms): 44 to 46 s each on one H100."]}